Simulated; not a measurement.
{"material": "I-42d ZnSnSb₂(110) on Fm-3m PbSe(110)", "family": "junctions of semiconductors and insulators", "design": {"substrate": "PbSe", "film": "ZnSnSb2", "fit": 1}, "method": "One abrupt interface between two stoichiometric slabs in vacuum, at 0 K, with the film strained to the substrate. Indices are on the axes of each space group's standard setting. Each crystal was relaxed beforehand in r²SCAN+rVV10 in VASP. The learned potential PET-MAD ranked its faces and endings, and with D3 chose the arrangement, and but for magnetic metals and some other magnets set the film's thinning and inner displacements and each slab's far face, which DFT holds as they are. r²SCAN+rVV10 in our DFT code (PAW, 480 eV, dipole correction) relaxed up to 6 Å on each side of the interface, and the same atoms of each slab alone, for up to three pairs of endings. The values are those of the pair with the highest work of separation less the cost of its two cuts, which is the potential's less what the bare slabs gain in DFT. Band edges are those of the unstrained bulk crystals in HSE06, plus any spin–orbit shift, lined up by the atoms' potentials in each slab's middle, and followed to the interface along any field there. The spin–orbit shifts of PbSe and ZnSnSb₂ are HSE06's own, on that build. They're how far the whole zone's edges move, against the mean potential, when the coupling is turned on.", "check_against_measurements": {"summary": "The valence offsets were compared with published measurements on 103 pairs, whatever face was measured, and the conduction offsets on 40, many of them derived from measured gaps. They were 0.91 and 0.93 eV off (root mean square). Half of the valence offsets were within 0.38 eV, but 19 missed by over 1 eV, and the worst by 3.9 eV. Sorted afterwards, those with a face that is said to be made neutral by a partly filled plane, or with a warning of a field, did no better than predicting no change, and those with a gap of over 6 eV were about 1.2 eV off. The work and the dipole are unchecked. About a fifth of the library was added after this comparison: most of its magnets, ordered alloys and semimetals, every crystal of over 24 atoms, and those with Pr, Nd or a noble gas.", "properties": {"valence offset": {"bar": "missed, with a mean error in a change of 0.92 eV, against a bar of 0.35 and 1.76 for predicting no change", "least_change_taken_as_resolved": "0.95 eV"}, "conduction offset": {"bar": "missed, with a mean error in a change of 0.70 eV, against a bar of 0.35 and 1.42 for predicting no change", "least_change_taken_as_resolved": "0.95 eV"}}}, "known_limit": "Our DFT code often warns that a k-mesh, which is shifted off Γ, lacks the crystal's symmetry. For 107 bulk crystals with that warning, the HSE06 gaps were within 0.1 eV of VASP's. Its effect on the slabs is untested.", "warnings": ["Nothing tests how far the two crystals would react in time, or whether this interface could be grown. Other faces, endings or oxygen contents can give very different values."], "caution": "Some of these results are doubtful; see the notes after them.", "substrate": {"formula": "PbSe", "space_group": "Fm-3m", "lattice_lengths_A": [6.145, 6.145, 6.145], "face": "(110)", "cells_in_the_ending": 1, "outer_planes_before_relaxing": "PbSe, PbSe at 2.2 Å", "on_the_relaxed_bare_face": "each element's outermost atom lies at a depth of 0.0 Å for Se and 0.1 Å for Pb", "hse06_gap_eV": 0.15, "r2scan_rvv10_gap_without_spin_orbit_coupling_eV": 0.57, "spin_orbit_coupling_included": true, "bare_ionisation_energy_eV": 4.63, "bare_electron_affinity_eV": 4.48}, "film": {"formula": "ZnSnSb2", "space_group": "I-42d", "lattice_lengths_A": [6.287, 6.287, 12.616], "face": "(110)", "cells_in_the_ending": 1, "outer_planes_before_relaxing": "ZnSnSb₂, ZnSnSb₂ at 2.3 Å", "on_the_relaxed_bare_face": "each element's outermost atom lies at a depth of 0.0 Å for Sb, 0.8 Å for Sn and 0.9 Å for Zn", "note": "The lattice lengths are the unstrained crystal's, and the bare levels the strained film's.", "hse06_gap_eV": 0.31, "r2scan_rvv10_gap_without_spin_orbit_coupling_eV": 0.23, "spin_orbit_coupling_included": true, "bare_ionisation_energy_eV": 4.51, "bare_electron_affinity_eV": 4.21}, "fit": "1 cell of ZnSnSb₂(110) on 2 of PbSe(110), with [1-1-1] along [1-1-2], in 53.4 Å² and 84 atoms; the film is strained by −2.3% and −2.6% in the plane and +1.9% along its normal", "values": {"valence_offset_eV": null, "conduction_offset_eV": null, "work_of_separation_J_per_m2": 0.88, "shortest_distance_across_A": 2.54, "interface_dipole_eV": null, "alignment": null}, "standard_errors": {}, "definitions": {"valence_offset_eV": "The film's valence edge less the substrate's.", "conduction_offset_eV": "The film's conduction edge less the substrate's.", "work_of_separation_J_per_m2": "The energy to part the interface into two relaxed slabs, with the film still strained.", "shortest_distance_across_A": "The shortest distance between an atom of the substrate and one of the film.", "interface_dipole_eV": "How far joining raises the film's levels against the substrate's, from where a common vacuum level puts them."}, "search": ["the learned potential PET-MAD, with D3's dispersion, relaxed 32 placings, and has a work of separation of 0.84 J/m² for this one", "PbSe ends, before relaxing and in one cell of its face, in PbSe, PbSe at 2.2 Å", "ZnSnSb₂ ends, before relaxing and in one cell of its face, in ZnSnSb₂, ZnSnSb₂ at 2.3 Å"], "other_endings": [], "bonding": "shortest distance across 2.54 Å (Zn–Se, the film's atom first); contacts within 1.17 times their covalent radii and 0.7 Å of both atoms' shortest: Zn–Se 1.9 per nm² at 2.54 Å, Sn–Se 1.9 per nm² at 2.64 Å, Sb–Pb 7.5 per nm² at 3.26–3.32 Å", "structure": {"cell_A": [[4.345, 6.145, 0.0], [-4.345, 6.145, 0.0], [0.0, 0.0, 60.48]], "symbols": "Pb Se Pb Se Pb Se Pb Se Pb Se Pb Se Pb Se Pb Se Pb Se Pb Se Pb Se Pb Se Pb Se Pb Se Pb Se Pb Se Pb Se Pb Se Pb Se Pb Se Pb Se Pb Se Sb Zn Sn Sb Sb Zn Sn Sb Sb Zn Sn Sb Sb Zn Sn Sb Sb Zn Sn Sb Sb Zn Sn Sb Sb Zn Sn Sb Sb Zn Sn Sb Sb Zn Sn Sb Sb Zn Sn Sb", "substrate_atoms": 44, "positions_from_the_learned_potential_A": [[0.0, 0.2, 7.94], [-0.0, 2.99, 7.9], [2.17, 3.08, 9.85], [-2.17, 6.14, 9.87], [0.0, 0.03, 12.26], [0.0, 3.04, 12.26], [2.17, 3.07, 14.34], [-2.17, 6.14, 14.34], [0.0, 0.0, 16.51], [-0.0, 3.07, 16.51], [2.17, 3.07, 18.68], [-2.17, 6.14, 18.68], [-0.0, 0.0, 20.86], [-0.0, 3.07, 20.86], [2.17, 3.07, 23.03], [-2.17, 6.14, 23.03], [4.33, 6.13, 25.18], [0.0, 3.06, 25.24], [2.14, 3.09, 27.44], [-2.17, 6.13, 27.35], [0.05, 0.12, 29.56], [-0.0, 2.95, 29.58], [0.0, 6.34, 7.94], [-0.0, 9.13, 7.9], [-2.18, 3.08, 9.85], [2.17, 6.14, 9.87], [0.0, 6.17, 12.26], [0.0, 9.18, 12.26], [-2.17, 3.07, 14.34], [2.17, 6.14, 14.34], [0.0, 6.14, 16.51], [0.0, 9.22, 16.51], [-2.17, 3.07, 18.68], [2.17, 6.14, 18.68], [-0.0, 6.14, 20.86], [0.0, 9.22, 20.86], [2.17, 9.22, 23.03], [2.17, 6.14, 23.03], [0.01, 6.16, 25.19], [-0.0, 9.21, 25.2], [-2.15, 3.06, 27.46], [2.17, 6.13, 27.34], [-0.04, 6.13, 29.41], [-0.01, 9.04, 29.6], [-0.07, 8.64, 52.52], [-2.24, 7.35, 51.73], [2.24, 7.29, 51.77], [0.08, 2.56, 52.58], [-2.02, 5.35, 50.1], [0.01, 3.67, 50.17], [0.01, 9.94, 50.01], [2.02, 5.33, 49.83], [-0.1, 2.31, 47.89], [2.19, 6.87, 47.74], [-2.16, 6.86, 47.74], [0.13, 8.44, 47.61], [2.3, 5.37, 45.6], [0.01, 9.95, 45.47], [0.02, 3.79, 45.47], [-2.28, 5.37, 45.35], [-0.1, 8.44, 43.33], [-2.16, 6.87, 43.21], [2.19, 6.86, 43.21], [0.13, 2.3, 43.08], [-2.04, 5.37, 41.07], [0.01, 3.8, 40.94], [0.02, 9.93, 40.94], [2.07, 5.37, 40.82], [-0.1, 2.3, 38.8], [2.19, 6.87, 38.68], [-2.16, 6.86, 38.68], [0.13, 8.44, 38.55], [2.32, 5.36, 36.57], [0.02, 9.93, 36.43], [0.01, 3.8, 36.42], [-2.29, 5.37, 36.3], [-0.1, 8.36, 34.35], [-2.19, 6.83, 34.14], [2.24, 6.86, 34.2], [0.15, 2.34, 34.02], [-2.1, 5.6, 31.88], [-0.08, 3.9, 31.92], [0.09, 9.97, 32.07], [2.13, 5.44, 31.81]], "relaxed_positions_A": [[0.0, 0.2, 7.94], [-0.0, 2.99, 7.9], [2.17, 3.08, 9.85], [-2.17, 6.14, 9.87], [0.0, 0.03, 12.26], [0.0, 3.04, 12.26], [2.17, 3.07, 14.34], [-2.17, 6.14, 14.34], [0.0, 0.0, 16.51], [0.0, 3.07, 16.51], [2.17, 3.07, 18.68], [-2.17, 6.14, 18.68], [0.0, 0.0, 20.86], [0.0, 3.07, 20.86], [2.17, 3.07, 23.03], [-2.17, 6.14, 23.03], [4.33, 6.14, 25.16], [-0.0, 3.04, 25.22], [2.14, 3.12, 27.42], [-2.17, 6.11, 27.35], [0.05, 0.14, 29.52], [0.0, 3.02, 29.53], [0.0, 6.34, 7.94], [-0.0, 9.13, 7.9], [-2.18, 3.08, 9.85], [2.17, 6.14, 9.87], [0.0, 6.17, 12.26], [0.0, 9.18, 12.26], [-2.17, 3.07, 14.34], [2.17, 6.14, 14.34], [0.0, 6.14, 16.51], [0.0, 9.22, 16.51], [-2.17, 3.07, 18.68], [2.17, 6.14, 18.68], [0.0, 6.14, 20.86], [0.0, 9.22, 20.86], [2.17, 9.22, 23.03], [2.17, 6.14, 23.03], [0.01, 6.17, 25.17], [0.0, 9.19, 25.18], [-2.15, 3.08, 27.44], [2.17, 6.11, 27.34], [-0.05, 6.16, 29.38], [-0.01, 9.12, 29.56], [-0.07, 8.64, 52.51], [-2.24, 7.35, 51.72], [2.25, 7.29, 51.76], [0.09, 2.56, 52.57], [-2.02, 5.35, 50.09], [0.01, 3.67, 50.16], [0.01, 9.94, 50.0], [2.03, 5.32, 49.82], [-0.1, 2.31, 47.88], [2.19, 6.87, 47.73], [-2.15, 6.86, 47.73], [0.14, 8.44, 47.6], [2.31, 5.37, 45.59], [0.02, 9.94, 45.46], [0.02, 3.78, 45.46], [-2.27, 5.37, 45.34], [-0.1, 8.44, 43.32], [-2.15, 6.87, 43.2], [2.19, 6.86, 43.2], [0.14, 2.29, 43.07], [-2.04, 5.37, 41.06], [0.02, 3.8, 40.93], [0.02, 9.93, 40.93], [2.07, 5.37, 40.81], [-0.1, 2.3, 38.79], [2.19, 6.87, 38.67], [-2.15, 6.86, 38.67], [0.14, 8.44, 38.54], [2.31, 5.35, 36.56], [0.03, 9.94, 36.42], [0.01, 3.78, 36.4], [-2.27, 5.38, 36.29], [-0.1, 8.36, 34.34], [-2.18, 6.82, 34.12], [2.23, 6.84, 34.19], [0.14, 2.32, 34.0], [-2.1, 5.59, 31.85], [-0.08, 3.89, 31.92], [0.09, 9.97, 32.06], [2.13, 5.43, 31.79]], "largest_force_eV_per_A": 0.036}, "notes_on_the_results": {"warnings": ["Spin–orbit coupling may close or invert PbSe's gap, so its edges may be out by a few tenths of an eV.", "The comparison with measurements had no search of the whole zone, and took every spin–orbit shift from r²SCAN, so it doesn't test how the edges of PbSe and ZnSnSb₂ are found here."], "why_null": "Values of valence_offset_eV, conduction_offset_eV, interface_dipole_eV and alignment that aren't known to be sound are left out."}, "run_times": ["structure search with the learned potential PET-MAD and D3 (84 atoms): 91 s on 16 vCPUs (Intel Xeon).", "r²SCAN+rVV10 potentials and edges of a bulk crystal in our DFT code, 2 runs (2 to 8 atoms): 4 to 10 s each on 16 vCPUs (AMD EPYC).", "HSE06 band edges of a bulk crystal in our DFT code, 2 runs (2 to 8 atoms): 6 to 34 s each on 16 vCPUs (AMD EPYC, Intel Xeon).", "r²SCAN+rVV10 relaxation of a slab in our DFT code, 3 runs (40 to 84 atoms): 37 to 113 s each on 16 vCPUs (Intel Xeon).", "r²SCAN+rVV10 single point of a slab in our DFT code, 3 runs (40 to 84 atoms): 58 to 229 s each on 16 vCPUs (Intel Xeon).", "HSE06 band edges of PbSe, at listed points and over the zone, in our DFT code (2 atoms): 9 s on 16 vCPUs (Intel Xeon).", "HSE06 band edges of PbSe over the zone, without and with spin–orbit coupling, each started from r²SCAN, in our DFT code (2 atoms): 41 s on 16 vCPUs (Intel Xeon).", "HSE06 band edges of ZnSnSb₂, at listed points and over the zone, in our DFT code (8 atoms): 19 s on 16 vCPUs (AMD EPYC).", "HSE06 band edges of ZnSnSb₂ over the zone, without and with spin–orbit coupling, each started from r²SCAN, in our DFT code (8 atoms): 247 s on 16 vCPUs (Intel Xeon)."]}